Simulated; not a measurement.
{"formula": "SrBi2HfO6", "space_group": "R3", "property": "band gap", "method": {"name": "HSE06, without phonons or spin–orbit coupling, but for the values that name the coupling", "program": "dft", "known_error": "In our tests on 56 compounds of Tl, Pb or Bi, HSE06 without spin–orbit coupling missed the measured gap by 0.5 eV on average, and was usually too wide."}, "notes": ["HSE06's band edges were sought on its k-mesh, at points where the ground state's bands lie at or near their edges, and where its own levels pointed to a narrower gap. So a place that symmetry doesn't fix is usually taken from those bands, and is only rough.", "The change that spin–orbit coupling makes to the gap is from HSE06 made self-consistent with it.", "In our tests on 16 gaps under 4 eV, HSE06 with the coupling was 0.2 eV narrower than measured on average, and it can be 1 eV narrower in an ionic crystal.", "Coordinates of k are in the reciprocal axes of the conventional cell."], "caution": "The crystal's structure or ground state is in some doubt; see the notes after the results.", "values": {"band_gap_eV": 4.17, "gap_type": "indirect", "valence_top_at": "near k = (0.65, −0.41, 0.61)", "conduction_bottom_at": "zone-boundary point k = (0, 0.5, 1)", "least_direct_gap_eV": 4.25, "least_direct_gap_at": "near k = (0.14, 0.38, 1.05)", "band_gap_with_spin_orbit_eV": 3.48, "least_direct_gap_with_spin_orbit_eV": 3.52}, "structure": {"cell": {"a": 6.015, "c": 15.066}, "sites": [["Bi", "3a", 0, 0, 0], ["Bi", "3a", 0, 0, 0.4995], ["Sr", "3a", 0, 0, 0.7211], ["Hf", "3a", 0, 0, 0.2084], ["O", "9b", 0.0742, 0.4116, 0.7722], ["O", "9b", 0.0733, 0.7348, 0.2654]], "relaxed_in": "r²SCAN", "starting_structure": "a guess, made by putting other elements into a known structure and scaling its cell"}, "ground_state": {"method": "r²SCAN", "program": "dft", "energy_above_hull_meV_per_atom": 103, "band_gap_eV": 3.49, "band_gap_with_spin_orbit_eV": 2.83, "magnetic_order": "none"}, "notes_on_the_results": {"notes": ["At their nearest, the two edges' k-points lie 0.30 Å⁻¹ apart.", "The remaining notes are on the crystal's structure and ground state.", "The crystal's relaxation moved far from the starting structure."]}, "run_times": {"this_property": ["HSE06 single point with band energies, 2 runs (10 atoms, 3×3×3 k-mesh): 14 s (bands at 5 k-points) and 20 s (bands at 6 k-points) on 16 vCPUs (AMD EPYC).", "HSE06+SOC single point with band energies (10 atoms, 3×3×3 k-mesh, bands at 5 k-points): 1.8 min on 16 vCPUs (AMD EPYC).", "Together these used 38 vCPU-minutes."]}}